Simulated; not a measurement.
{"formula": "TaSeAt", "space_group": "F-43m", "property": "band gap", "method": {"name": "HSE06, without phonons or spin–orbit coupling", "program": "dft", "known_error": "We have no test on such magnets, and in our tests on 44 magnetic insulators of 3d metals HSE06 missed the measured gap by 0.7 eV on average."}, "notes": ["Whether the gap is direct is judged in the zone of the magnetic cell, which is twice as large as the crystal's primitive cell and folds its bands.", "HSE06 with spin–orbit coupling isn't set up here for magnets.", "Spin–orbit coupling, which is left out, may change this gap.", "An atomic sphere holds only a third to three quarters of a 4d or 5d ion's spin.", "The remaining notes are on the crystal's structure and ground state.", "Nearly all the compounds of At from which the hull is built are copies of like elements' compounds, so a missing competing phase is likelier than usual.", "Spin–orbit coupling, left out unless a result names it, is strong in At. In our r²SCAN tests it raised four astatides' formation energies by 0.2 eV per At atom, lowered KAtF₄'s by as much, and narrowed the astatides' gaps by up to 0.9 eV.", "r²SCAN+rVV10 can give a metal moments that are too large, or that the real one lacks, and can choose the wrong order."], "caution": "Some of these results are doubtful; see the notes after them.", "structure": {"cell": {"a": 10.95}, "sites": [["Ta", "16e", 0.0952, 0.0952, 0.0952], ["Se", "16e", 0.8687, 0.8687, 0.8687], ["At", "16e", 0.3744, 0.3744, 0.3744]], "relaxed_in": "r²SCAN+rVV10", "starting_structure": "a guess, made by putting other elements into another crystal's structure, with its cell estimated from like compounds, by learned potentials and a fit to DFT's volumes"}, "values": {"band_gap_eV": 0.34, "gap_type": "indirect", "least_direct_gap_eV": 0.58, "band_gap_with_spin_orbit_eV": null, "sizes_of_the_largest_moments_within_atomic_spheres_μB": {"Ta": 0.29}}, "ground_state": {"method": "r²SCAN+rVV10", "program": "dft", "energy_above_hull_meV_per_atom": 0, "band_gap_eV": 0.0, "band_gap_with_spin_orbit_eV": 0.0, "magnetic_order": "antiferromagnetic", "kind_of_order_is_decided_in_this_method": false}, "notes_on_the_results": {"notes": ["HSE06's state is the lower of two that were found with the d or f orbitals filled differently, by 9 meV per atom.", "The remaining notes are on the crystal's structure and ground state.", "The magnetic order is undecided, since the lowest states are too close to rank with confidence.", "In its magnetic order, a distortion strains the crystal by up to 0.5% and shifts atoms by up to 0.04 Å, which is averaged out in the structure that is given.", "Spin–orbit coupling takes the ground state's density of states at the Fermi level from 0.64 to 0.49 per eV per atom."]}, "run_times": {"this_property": ["HSE06 single point with band energies (24 atoms, 18 k-points, bands at 4 k-points, spin-polarised): 11 min on 32 vCPUs (Intel Xeon).", "PBEsol+U single point, 5 runs (24 atoms, 4 k-points, spin-polarised): 42 to 69 s each on 4 vCPUs (Intel Xeon), summing to 4.8 min.", "PBEsol+U search for the lowest filling of the orbitals (24 atoms, 4 k-points, spin-polarised, light settings): 9.3 min on 16 vCPUs (Intel Xeon).", "HSE06 single point with band energies, 2 runs (24 atoms, 18 k-points, spin-polarised): 3.4 min (bands at 4 k-points) and 16 min (bands at 26 k-points) on 32 vCPUs (Intel Xeon).", "Together these used 19 vCPU-hours."]}}